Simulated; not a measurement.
{"formula": "FrHgI3", "space_group": "C2/m", "property": "relaxed structure and formation energy", "method": {"name": "r²SCAN+rVV10", "program": "dft", "known_error": "On compounds with a large volume per atom in our tests, it missed measured formation enthalpies by 0.06 eV per atom and volumes by 1.7% on average."}, "notes": ["The values with spin–orbit coupling rest on a further run, with no atom moved. All the others leave it out.", "The hull is built from a list of measured and predicted phases of these elements, in the same method. Most of those were relaxed by a learned potential and then loosely by DFT, which in a few left the potential's cell as it was.", "A label such as I1 counts that element's sites, in the structure's order.", "Our list of phases has no other structure of this formula, so none was compared.", "Nearly all the compounds of Fr from which the hull is built are copies of like elements' compounds, so a missing competing phase is likelier than usual.", "Francium has no stable isotope, so this crystal is radioactive.", "The gap of a halide in r²SCAN+rVV10 is typically 25 to 35% too narrow, by our tests.", "With spin–orbit coupling a gap in r²SCAN+rVV10 is usually too narrow, so it needn't be nearer the real one than the gap without."], "values": {"formation_energy_eV_per_atom": -0.912, "energy_above_hull_meV_per_atom": 7, "band_gap_eV": 2.11, "gap_is_direct": true, "least_direct_gap_eV": 2.11, "density_g_per_cm3": 5.84, "volume_Å3_per_atom": 45.77, "magnetic_order": "none", "formation_energy_with_spin_orbit_eV_per_atom": -0.908, "band_gap_with_spin_orbit_eV": 1.9, "least_direct_gap_with_spin_orbit_eV": 1.9, "dimensions_of_bonding": 3, "is_polar": false, "nearest_neighbours_Å": {"Hg–I": 2.75, "Fr–I": 3.94}, "neighbours": {"Fr": "10 I (8 at 3.94 to 4.10 and 2 at 4.78 Å) and 2 Hg at 4.66 Å [1 more I at 5.60 Å]", "Hg": "4 I (2 at 2.75 and 2 at 2.90 Å) [HgI₄ tetrahedron, angles 95 to 121°]", "I1": "2 Hg at 2.90 Å (85° apart) and 2 Fr at 4.03 and 4.09 Å", "I2": "1 Hg at 2.75 Å and 4 Fr (3 at 3.94 to 4.10 and 1 at 4.78 Å)"}, "shortest_distances_of_other_pairs_Å": {"Hg–Hg": 3.93}, "lowest_mixture_of_other_formulas": [{"formula": "FrHg2I5", "space_group": "P2_1/m", "share_of_atoms": 0.533, "formation_energy_eV_per_atom": -0.701, "structure_is_by_analogy": true}, {"formula": "Fr2HgI4", "space_group": "P2_1/m", "share_of_atoms": 0.467, "formation_energy_eV_per_atom": -1.168, "structure_is_by_analogy": true}], "energy_above_that_mixture_meV_per_atom": 7}, "structure": {"cell": {"a": 13.074, "b": 11.399, "c": 6.142, "beta": 89.26}, "sites": [["Fr", "4i", 0.1842, 0, 0.766], ["Hg", "4g", 0, 0.3277, 0], ["I", "4i", 0.3873, 0, 0.2538], ["I", "8j", 0.1319, 0.2088, 0.2665]], "relaxed_in": "r²SCAN+rVV10", "before_relaxation": {"source": "a guess, made by putting other elements into another crystal's structure, with its cell estimated from like compounds, by learned potentials and a fit to DFT's volumes", "space_group": "C2/m", "cell": {"a": 14.186, "b": 11.425, "c": 6.131, "beta": 90.69}, "sites": [["Fr", "4i", 0.2068, 0, 0.7582], ["Hg", "4g", 0, 0.3188, 0], ["I", "4i", 0.3947, 0, 0.2474], ["I", "8j", 0.1349, 0.2051, 0.254]]}}, "notes_on_the_results": {"notes": ["DFT reaches this structure both by itself and after a learned potential has taken the relaxation's first steps. No distortion of lower symmetry was looked for, except any that an order of spins or orbitals brings, so the crystal may be unstable against one.", "Through its 4 I, Hg shares an edge with 1 Hg. That count leaves out Fr.", "The formation energy is relative to bcc Fr (a calculated form, as the solid has never been made), solid Hg and solid I₂.", "No moments survive from a start with parallel spins.", "The band gap is direct, at Γ."]}, "run_times": {"relaxation_and_ground_state": ["The learned potential PET-MAD, first guess at the structure, which DFT may not use (10 atoms): 12 s on 4 vCPUs (AMD EPYC).", "r²SCAN+rVV10 single point, 3 runs (10 atoms): from 55 s (16 k-points) to 2.4 min (24 k-points, spin-polarised) on 4 vCPUs (Intel Xeon), summing to 5.3 min.", "r²SCAN+rVV10 relaxation, 2 runs (10 atoms): 36 s (90 k-points, 2 steps) and 2.0 min (24 k-points, 11 steps) on 16 vCPUs (Intel Xeon).", "r²SCAN+rVV10 relaxation, 2 runs (10 atoms, 16 k-points): 92 s (2 steps) and 5.9 min (6 steps) on 4 vCPUs (Intel Xeon).", "r²SCAN+rVV10 single point with band energies (10 atoms, 24 k-points, bands at 64 k-points): 18 s on 16 vCPUs (Intel Xeon).", "r²SCAN+rVV10 single point with band energies (10 atoms, 24 k-points, bands at 5 k-points): 66 s on 4 vCPUs (Intel Xeon).", "r²SCAN+rVV10+SOC single point with band energies, 2 runs (10 atoms, 16 k-points): 84 s (bands at 11 k-points) and 10 min (with a search for the band edges over many further k-points) on 16 vCPUs (Intel Xeon).", "Together these used 4.8 vCPU-hours."]}}